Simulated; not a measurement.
{"material": "P6₃/mmc Cd(0001) on Immm Sr₂PdO₃(001)", "family": "metals on semiconductors and insulators", "design": {"substrate": "Sr2PdO3", "film": "Cd", "fit": 1}, "method": "One abrupt interface between two stoichiometric slabs in vacuum, at 0 K, with the film strained to the substrate. Indices are on the axes of each space group's standard setting. Each crystal was relaxed beforehand in r²SCAN+rVV10 in VASP. The learned potential PET-MAD ranked its faces and endings, and with D3 chose the arrangement, and but for magnetic metals and some other magnets set the film's thinning and inner displacements and each slab's far face, which DFT holds as they are. r²SCAN+rVV10 in our DFT code (PAW, 480 eV, dipole correction) relaxed up to 6 Å on each side of the interface, and the same atoms of each slab alone, for up to three pairs of endings. The values are those of the pair with the highest work of separation less the cost of its two cuts, which is the potential's less what the bare slabs gain in DFT. Band edges are those of the unstrained bulk crystals in HSE06, plus any spin–orbit shift from r²SCAN in VASP, lined up by the atoms' potentials in each slab's middle, and followed to the interface along any field there.", "check_against_measurements": {"summary": "The barriers were compared with published measurements on 249 pairs, whatever face was measured and with a pair's two barriers related by its measured gap, and were 0.45 eV off for electrons and 0.53 for holes (root mean square), with the largest misses on wide gaps. Their differences between two substrates under one metal beat predicting none, though for electrons only narrowly without the gaps of over 5 eV, but those between two metals on one substrate didn't: they were 0.44 eV off against 0.38, though 70% of those measured at 0.2 eV or more had the right sign. The works were compared with those of 62 pairs, mostly from liquid drops on ceramics or glass and then raised by 28% (the median by which the solid metals' calculated surface energies exceed their liquids' measured surface tensions), and were 0.76 J/m² too high on average, most of all on nitrides, SiC and diamond, and their differences were worse than predicting none (1.04 against 0.54 J/m²). The dipole is unchecked. Where two metals' barriers were calculated to differ by 0.65 eV or more, the measured difference was typically a third of that, so a ranking of metals is the calculation's, and may not hold in real contacts. The 25 electron barriers that were calculated at 0.6 eV or less, with 1.5 eV or more for holes, were 0.5 eV too low on average. About a fifth of the library was added after this comparison: most of its magnets, ordered alloys and semimetals, every crystal of over 24 atoms, and those with Pr, Nd or a noble gas. Eleven electron barriers with those metals, seven of them Cr's, were then 0.77 eV off, or 0.43 without Cr on BN, which was 2.2 eV too low. Three more were stopped unfinished.", "properties": {"electron barrier": {"bar": "missed, with an error in a change of substrate of 0.63 eV, against a bar of 0.40 and 1.31 for predicting no change", "least_change_taken_as_resolved": "0.65 eV"}, "hole barrier": {"bar": "missed, with an error in a change of substrate of 0.80 eV, against a bar of 0.40 and 1.71 for predicting no change", "least_change_taken_as_resolved": "0.8 eV"}}, "failed": {"a barrier's change between two metals on one substrate": "an error of 0.44 eV, against a bar of 0.40 and 0.38 for predicting no change", "work of separation": "an error in a change of 1.04 J/m², against a bar of 0.45 and 0.54 for predicting no change"}}, "known_limit": "Against measurements of liquid metals on crystals with a gap, this method's works of separation did worse than predicting no change. They are those of ideal, clean faces, and can be many times the measured ones, above all on diamond, SiC and nitrides. Our DFT code often warns that a k-mesh, which is shifted off Γ, lacks the crystal's symmetry. For 107 bulk crystals with that warning, the HSE06 gaps were within 0.1 eV of VASP's. Its effect on the slabs is untested.", "warnings": ["Nothing tests how far the two crystals would react in time, or whether this interface could be grown. Other faces, endings or oxygen contents can give very different values."], "caution": "Some of these results are doubtful; see the notes after them.", "substrate": {"formula": "Sr2PdO3", "space_group": "Immm", "lattice_lengths_A": [3.518, 3.992, 12.779], "face": "(001)", "cells_in_the_ending": 1, "outer_planes_before_relaxing": "SrO, PdO at 2.0 Å", "on_the_relaxed_bare_face": "each element's outermost atom lies at a depth of 0.0 Å for O, 0.2 Å for Sr and 2.0 Å for Pd", "hse06_gap_eV": 2.03, "r2scan_rvv10_gap_without_spin_orbit_coupling_eV": 0.57, "spin_orbit_coupling_included": true, "bare_ionisation_energy_eV": 3.9, "bare_electron_affinity_eV": 1.87}, "film": {"formula": "Cd", "space_group": "P6_3/mmc", "lattice_lengths_A": [2.981, 2.981, 5.549], "face": "(0001)", "cells_in_the_ending": 1, "outer_planes_before_relaxing": "Cd, Cd at 2.8 Å", "note": "The lattice lengths are the unstrained crystal's, and the bare levels the strained film's.", "bare_work_function_eV": 3.99}, "fit": "7 cells of Cd(0001) on 4 of Sr₂PdO₃(001), with [1-540] along [010], in 56.2 Å² and 131 atoms; the film is strained by +3.0% and +1.2% in the plane and −4.8% along its normal", "values": {"electron_barrier_eV": 0.49, "hole_barrier_eV": 1.54, "work_of_separation_J_per_m2": 0.69, "shortest_distance_across_A": 2.39, "interface_dipole_eV": 1.63}, "standard_errors": {"electron_barrier_eV": 0.2, "hole_barrier_eV": 0.2, "interface_dipole_eV": 0.2}, "definitions": {"electron_barrier_eV": "The substrate's conduction edge less the Fermi level.", "hole_barrier_eV": "The Fermi level less the substrate's valence edge.", "work_of_separation_J_per_m2": "The energy to part the interface into two relaxed slabs, with the film still strained.", "shortest_distance_across_A": "The shortest distance between an atom of the substrate and one of the film.", "interface_dipole_eV": "How far joining raises the film's levels against the substrate's, from where a common vacuum level puts them.", "standard_errors": "Rough allowances for tied endings, a field in a slab, charge in r²SCAN's bands or a semimetal's gap on the k-mesh. They aren't statistical, and leave out the method's own error."}, "search": ["the learned potential PET-MAD, with D3's dispersion, relaxed 32 placings, and has a work of separation of 0.79 J/m² for this one", "Sr₂PdO₃ ends, before relaxing and in one cell of its face, in SrO, PdO at 2.0 Å", "Cd ends, before relaxing and in one cell of its face, in Cd, Cd at 2.8 Å"], "other_endings": [], "bonding": "shortest distance across 2.39 Å (Cd–O, the film's atom first); contacts within 1.17 times their covalent radii and 0.7 Å of both atoms' shortest: Cd–O 5.3 per nm² at 2.39–2.42 Å, Cd–Sr 5.3 per nm² at 3.40–3.45 Å", "structure": {"cell_A": [[0.0, 7.985, 0.0], [-7.037, -3.992, 0.0], [0.0, 0.0, 50.4]], "symbols": "O Sr Pd O Sr O O Sr Pd O Sr O O Sr Pd O Sr O O Sr Pd O Sr O O Sr Pd O Sr O O Sr Pd O Sr O O Sr Pd O Sr O O Sr Pd O Sr O O Sr Pd O Sr O O Sr Pd O Sr O O Sr Pd O Sr O O Sr Pd O Sr O O Sr Pd O Sr O O Sr Pd O Sr O O Sr Pd O Sr O O Sr Pd O Sr O Cd Cd Cd Cd Cd Cd Cd Cd Cd Cd Cd Cd Cd Cd Cd Cd Cd Cd Cd Cd Cd Cd Cd Cd Cd Cd Cd Cd Cd Cd Cd Cd Cd Cd Cd", "substrate_atoms": 96, "positions_from_the_learned_potential_A": [[-1.76, 2.0, 6.79], [-0.0, 7.98, 6.93], [-1.76, 1.99, 8.83], [-1.77, 3.99, 8.75], [-3.52, 3.99, 10.7], [-1.76, 1.99, 10.88], [-3.52, 3.99, 13.16], [-1.76, 2.0, 13.33], [-3.52, 3.99, 15.21], [-3.52, 2.0, 15.21], [-1.76, 2.0, 17.09], [-3.52, 3.99, 17.26], [-1.76, 2.0, 19.55], [-0.0, 0.0, 19.72], [-1.76, 2.0, 21.6], [-1.76, 3.99, 21.6], [-3.52, 3.99, 23.48], [-1.76, 2.0, 23.65], [-3.53, -0.01, 25.94], [-1.73, 2.0, 26.1], [-3.54, 0.0, 27.98], [-3.37, 2.0, 28.02], [-1.7, 2.0, 29.86], [-7.02, 3.97, 30.06], [-1.76, 5.99, 6.79], [-0.0, 3.99, 6.93], [-1.76, 5.99, 8.83], [-1.77, -0.0, 8.75], [-3.52, -0.0, 10.7], [-1.76, 5.99, 10.88], [-3.52, -0.0, 13.16], [-1.76, 5.99, 13.33], [-3.52, -0.0, 15.21], [-3.52, 5.99, 15.21], [-1.76, 5.99, 17.09], [-3.52, -0.0, 17.26], [-1.76, 5.99, 19.55], [-0.0, 3.99, 19.72], [-1.76, 5.99, 21.6], [-1.76, -0.0, 21.6], [-3.52, -0.0, 23.48], [-1.76, 5.99, 23.65], [-3.53, 4.0, 25.94], [-1.77, 5.99, 26.11], [-3.54, 3.99, 27.98], [-3.5, 5.99, 28.11], [-1.76, 5.98, 29.86], [-7.01, 0.04, 30.06], [-5.28, -2.0, 6.79], [-3.52, 3.99, 6.93], [-5.28, -2.0, 8.83], [-5.28, -0.0, 8.75], [-0.0, 3.99, 10.7], [-5.28, -2.0, 10.88], [-7.04, -0.0, 13.16], [-5.28, -2.0, 13.33], [-7.04, -0.0, 15.21], [-7.04, -2.0, 15.21], [-5.28, -2.0, 17.09], [-7.04, -0.0, 17.26], [-5.28, -2.0, 19.55], [-3.52, 3.99, 19.72], [-5.28, -2.0, 21.6], [-5.28, -0.0, 21.6], [-7.04, -0.0, 23.48], [-5.28, -2.0, 23.65], [-0.0, 0.02, 25.94], [-5.26, -2.0, 26.11], [-7.03, -3.99, 27.98], [-6.92, -1.99, 28.11], [-5.25, -1.99, 29.9], [-3.52, 3.96, 30.06], [-5.28, 2.0, 6.79], [-3.52, -0.0, 6.93], [-5.28, 1.99, 8.83], [-5.28, 3.99, 8.75], [-0.0, -0.0, 10.7], [-5.28, 1.99, 10.88], [-7.04, 3.99, 13.16], [-5.28, 2.0, 13.33], [-7.04, 3.99, 15.21], [-7.04, 2.0, 15.21], [-5.28, 2.0, 17.09], [-7.04, 3.99, 17.26], [-5.28, 2.0, 19.55], [-3.52, 0.0, 19.72], [-5.28, 2.0, 21.6], [-5.28, 3.99, 21.6], [-7.04, 3.99, 23.48], [-5.28, 2.0, 23.65], [-0.0, 3.98, 25.94], [-5.27, 2.0, 26.08], [-7.02, -0.0, 27.98], [-0.05, 5.99, 28.01], [-5.26, 2.01, 29.73], [-3.52, 0.03, 30.07], [-0.3, 7.32, 43.61], [-5.65, 3.91, 40.89], [-0.3, 7.32, 38.29], [-5.63, 3.88, 35.54], [-6.87, 3.62, 32.37], [-2.31, 5.04, 43.61], [-0.63, 5.62, 40.89], [-2.31, 5.04, 38.29], [-0.46, 5.61, 35.73], [-2.1, 5.96, 33.36], [-6.33, 0.47, 43.61], [-4.65, 1.06, 40.89], [-6.33, 0.48, 38.29], [-4.63, 1.11, 35.05], [-6.83, 0.37, 32.38], [-4.32, 2.75, 43.61], [-2.64, 3.34, 40.89], [-4.32, 2.76, 38.29], [-2.67, 3.39, 35.66], [-3.71, 3.63, 32.36], [-1.3, 2.18, 43.61], [-6.66, -1.22, 40.89], [-1.3, 2.19, 38.29], [-6.71, -1.2, 35.76], [-1.41, 2.03, 33.32], [-5.32, -2.38, 43.61], [-3.64, -1.79, 40.89], [-5.32, -2.38, 38.29], [-3.69, -1.74, 35.84], [-5.26, -2.02, 33.33], [-3.31, -0.1, 43.61], [-1.63, 0.49, 40.89], [-3.31, -0.09, 38.29], [-1.66, 0.39, 35.72], [-3.66, 0.33, 32.32]], "relaxed_positions_A": [[-1.76, 2.0, 6.79], [-0.0, 7.98, 6.93], [-1.76, 1.99, 8.83], [-1.77, 3.99, 8.75], [-3.52, 3.99, 10.7], [-1.76, 1.99, 10.88], [-3.52, 3.99, 13.16], [-1.76, 2.0, 13.33], [-3.52, 3.99, 15.21], [-3.52, 2.0, 15.21], [-1.76, 2.0, 17.09], [-3.52, 3.99, 17.26], [-1.76, 2.0, 19.55], [0.0, 0.0, 19.72], [-1.76, 2.0, 21.6], [-1.76, 3.99, 21.6], [-3.52, 3.99, 23.48], [-1.76, 2.0, 23.65], [-3.54, -0.01, 25.93], [-1.73, 1.99, 26.1], [-3.55, -0.01, 27.98], [-3.38, 1.99, 27.99], [-1.71, 2.0, 29.88], [-7.05, 3.95, 30.05], [-1.76, 5.99, 6.79], [-0.0, 3.99, 6.93], [-1.76, 5.99, 8.83], [-1.77, -0.0, 8.75], [-3.52, -0.0, 10.7], [-1.76, 5.99, 10.88], [-3.52, 0.0, 13.16], [-1.76, 5.99, 13.33], [-3.52, 0.0, 15.21], [-3.52, 5.99, 15.21], [-1.76, 5.99, 17.09], [-3.52, 0.0, 17.26], [-1.76, 5.99, 19.55], [0.0, 3.99, 19.72], [-1.76, 5.99, 21.6], [-1.76, 0.0, 21.6], [-3.52, 0.0, 23.48], [-1.76, 5.99, 23.65], [-3.54, 4.0, 25.92], [-1.75, 5.98, 26.1], [-3.56, 3.98, 27.98], [-3.44, 5.98, 28.06], [-1.74, 5.97, 29.88], [-7.03, 0.02, 30.04], [-5.28, -2.0, 6.79], [-3.52, 3.99, 6.93], [-5.28, -2.0, 8.83], [-5.28, -0.0, 8.75], [-0.0, 3.99, 10.7], [-5.28, -2.0, 10.88], [-7.04, 0.0, 13.16], [-5.28, -2.0, 13.33], [-7.04, 0.0, 15.21], [-7.04, -2.0, 15.21], [-5.28, -2.0, 17.09], [-7.04, 0.0, 17.26], [-5.28, -2.0, 19.55], [-3.52, 3.99, 19.72], [-5.28, -2.0, 21.6], [-5.28, 0.0, 21.6], [-7.04, 0.0, 23.48], [-5.28, -2.0, 23.65], [-0.02, 0.02, 25.93], [-5.26, -2.0, 26.11], [-7.08, -4.0, 27.98], [-6.91, -2.0, 28.08], [-5.24, -2.01, 29.91], [-3.54, 3.95, 30.04], [-5.28, 2.0, 6.79], [-3.52, -0.0, 6.93], [-5.28, 1.99, 8.83], [-5.28, 3.99, 8.75], [-0.0, -0.0, 10.7], [-5.28, 1.99, 10.88], [-7.04, 3.99, 13.16], [-5.28, 2.0, 13.33], [-7.04, 3.99, 15.21], [-7.04, 2.0, 15.21], [-5.28, 2.0, 17.09], [-7.04, 3.99, 17.26], [-5.28, 2.0, 19.55], [-3.52, 0.0, 19.72], [-5.28, 2.0, 21.6], [-5.28, 3.99, 21.6], [-7.04, 3.99, 23.48], [-5.28, 2.0, 23.65], [-0.02, 3.97, 25.92], [-5.26, 1.99, 26.08], [-7.07, -0.01, 27.98], [0.06, 5.98, 27.96], [-5.26, 1.98, 29.76], [-3.52, 0.01, 30.04], [-0.3, 7.4, 43.68], [-5.66, 3.99, 40.97], [-0.3, 7.4, 38.37], [-5.65, 3.95, 35.66], [-6.9, 3.59, 32.43], [-2.32, 5.12, 43.68], [-0.64, 5.7, 40.97], [-2.31, 5.12, 38.37], [-0.53, 5.7, 35.78], [-2.14, 5.83, 33.31], [-6.34, 0.55, 43.68], [-4.66, 1.14, 40.97], [-6.34, 0.56, 38.37], [-4.62, 1.15, 35.49], [-6.72, 0.41, 32.45], [-4.33, 2.83, 43.68], [-2.65, 3.42, 40.97], [-4.32, 2.84, 38.37], [-2.66, 3.46, 35.65], [-3.8, 3.53, 32.41], [-1.31, 2.26, 43.68], [-6.67, -1.14, 40.97], [-1.31, 2.27, 38.37], [-6.69, -1.11, 35.77], [-1.37, 2.1, 33.29], [-5.33, -2.3, 43.68], [-3.65, -1.71, 40.97], [-5.33, -2.3, 38.37], [-3.67, -1.7, 35.86], [-5.26, -2.05, 33.31], [-3.32, -0.02, 43.68], [-1.64, 0.57, 40.97], [-3.32, -0.01, 38.37], [-1.66, 0.51, 35.79], [-3.65, 0.35, 32.41]], "largest_force_eV_per_A": 0.051}, "notes_on_the_results": {"warnings": ["The Fermi level has reached r²SCAN's own conduction band, whose carriers hold it back, so the barriers are less sure. The edges are read just behind the relaxed atoms."]}, "run_times": ["structure search with the learned potential PET-MAD and D3 (131 atoms): 220 s on 16 vCPUs (AMD EPYC).", "r²SCAN+rVV10 potentials and edges of a bulk crystal in our DFT code (6 atoms): 5 s on 16 vCPUs (AMD EPYC).", "HSE06 band edges of a bulk crystal in our DFT code (6 atoms): 12 s on 16 vCPUs (AMD EPYC).", "r²SCAN+rVV10 relaxation of a slab in our DFT code, 3 runs (35 to 131 atoms): 22 to 317 s each on 16 vCPUs (AMD EPYC).", "r²SCAN+rVV10 single point of a slab in our DFT code (131 atoms): 547 s on 60 vCPUs (Intel Xeon).", "r²SCAN+rVV10 single point of a slab in our DFT code, 2 runs (35 to 96 atoms): 33 to 254 s each on 16 vCPUs (AMD EPYC)."]}